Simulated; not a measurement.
{"series": "Wet etching by OH⁻, with 3 further water molecules: A bond under the dimer of a nine-atom cage cut from Si(100) and capped with H", "what_changes": "the centre's groups", "about": "These values are gathered from the members' own records, and the series may have further members that aren't given here. A pair of members is compared in the methods that have both. The methods disagree on it if two put it in opposite orders, each by more than any stated margin, and it's otherwise too close to tell if one is within that margin. Signs are counted likewise. A percentage is null where the mean size is within the margin. Agreement between methods doesn't show that they're right.", "quantities": [{"quantity": "the free-energy barrier at 25 °C, in kJ/mol, as the largest rise from the separate reactants, their complex or an intermediate", "methods_and_checks": ["Each cluster is a free molecule, whose name gives the bond that breaks after a dash, or as atoms 1 and 2 of its SMILES, and one step's rate isn't a film's etch rate. The functionals' values are def2-TZVPD single points by PySCF 2.15.1, in SMD water unless another continuum is named, on B3LYP-D4's structures, which a learned potential proposed, and with B3LYP-D4's vibrations. Any CCSD(T) is Psi4 1.11's DLPNO, with MP2's correction to the basis limit and ωB97M-V's solvation. The separate reactants are the cluster alone, and the etchant with its waters, each at 1 mol/L but for water, which is pure. Every method's barrier is along the path whose top is the lowest found by ωB97M-V, though it may start from a minimum beside that path, and every method's highest free energy is on that same path, which needn't be the lowest by the other methods. These calculations missed their check against measurements. ωB97M-V's barriers are 13 kJ/mol (17%) off on average for molecules in water, and order 49 of 53 clearly different pairs rightly, but its differences are about as far off as the measured ones are large. Against films' etch rates it's 27 kJ/mol (30%) off for Si, Ge and their compounds, and 44 (54%) too low for metals' oxides. It orders only 24 of 35 clear pairs of films rightly, and wrongly makes nitride faster than silica in dilute HF, and Ge slower than Si in H₂O₂.", "Water's own path also runs in such a bath, so a barrier above water's doesn't mean that this etchant slows the step."], "members": [{"member": "SiH–Si under the dimer of a nine-atom cage cut from Si(100) and capped with H", "note": "Associative.", "ωB97M-V": 49.3, "PBE0-D3(BJ)": 54.3, "r²SCAN-D4": 50.5, "LC-ωPBE-D3(BJ)": 70.8, "ωB97M-V in C-PCM": 44.6}, {"member": "Si(OH)–Si under the dimer of a nine-atom cage cut from Si(100) and capped with H", "note": "Associative.", "ωB97M-V": 51.8, "PBE0-D3(BJ)": 59.8, "r²SCAN-D4": 57.0, "LC-ωPBE-D3(BJ)": 54.3, "ωB97M-V in C-PCM": 53.0}, {"member": "SiF–Si under the dimer of a nine-atom cage cut from Si(100) and capped with H", "note": "Associative.", "ωB97M-V": 38.2, "PBE0-D3(BJ)": 42.4, "r²SCAN-D4": 33.2, "LC-ωPBE-D3(BJ)": 43.6, "ωB97M-V in C-PCM": 41.8}], "agreement": {"margin": 4.0, "all methods": {"on_each_member's_sign": {"agree": 3, "disagree": 0}, "on_each_pair's_order": {"agree": 1, "disagree": 1, "too_close_to_tell": 1}}, "PBE0-D3(BJ) against ωB97M-V": {"on_each_member's_sign": {"agree": 3, "disagree": 0}, "on_each_pair's_order": {"agree": 2, "disagree": 0, "too_close_to_tell": 1}, "mean_difference": 5.73, "mean_absolute_difference_as_percent_of_the_mean_size": 12.3, "mean_absolute_difference_in_changes_between_members_as_percent_of_their_mean_size": 27.9}, "r²SCAN-D4 against ωB97M-V": {"on_each_member's_sign": {"agree": 3, "disagree": 0}, "on_each_pair's_order": {"agree": 2, "disagree": 0, "too_close_to_tell": 1}, "mean_difference": 0.467, "mean_absolute_difference_as_percent_of_the_mean_size": 8.2, "mean_absolute_difference_in_changes_between_members_as_percent_of_their_mean_size": 75.0}, "LC-ωPBE-D3(BJ) against ωB97M-V": {"on_each_member's_sign": {"agree": 3, "disagree": 0}, "on_each_pair's_order": {"agree": 2, "disagree": 0, "too_close_to_tell": 1}, "mean_difference": 9.8, "mean_absolute_difference_as_percent_of_the_mean_size": 21.1, "mean_absolute_difference_in_changes_between_members_as_percent_of_their_mean_size": 139.7}, "ωB97M-V in C-PCM against ωB97M-V": {"on_each_member's_sign": {"agree": 3, "disagree": 0}, "on_each_pair's_order": {"agree": 1, "disagree": 0, "too_close_to_tell": 2}, "mean_difference": 0.0333, "mean_absolute_difference_as_percent_of_the_mean_size": 6.8, "mean_absolute_difference_in_changes_between_members_as_percent_of_their_mean_size": 61.0}}}, {"quantity": "the path's highest free energy above the separate reactants at 25 °C, in kJ/mol", "methods_and_checks": ["Each cluster is a free molecule, whose name gives the bond that breaks after a dash, or as atoms 1 and 2 of its SMILES, and one step's rate isn't a film's etch rate. The functionals' values are def2-TZVPD single points by PySCF 2.15.1, in SMD water unless another continuum is named, on B3LYP-D4's structures, which a learned potential proposed, and with B3LYP-D4's vibrations. Any CCSD(T) is Psi4 1.11's DLPNO, with MP2's correction to the basis limit and ωB97M-V's solvation. The separate reactants are the cluster alone, and the etchant with its waters, each at 1 mol/L but for water, which is pure. Every method's barrier is along the path whose top is the lowest found by ωB97M-V, though it may start from a minimum beside that path, and every method's highest free energy is on that same path, which needn't be the lowest by the other methods. These calculations missed their check against measurements. ωB97M-V's barriers are 13 kJ/mol (17%) off on average for molecules in water, and order 49 of 53 clearly different pairs rightly, but its differences are about as far off as the measured ones are large. Against films' etch rates it's 27 kJ/mol (30%) off for Si, Ge and their compounds, and 44 (54%) too low for metals' oxides. It orders only 24 of 35 clear pairs of films rightly, and wrongly makes nitride faster than silica in dilute HF, and Ge slower than Si in H₂O₂.", "Water's own path also runs in such a bath, so a barrier above water's doesn't mean that this etchant slows the step."], "members": [{"member": "SiH–Si under the dimer of a nine-atom cage cut from Si(100) and capped with H", "ωB97M-V": 49.3, "PBE0-D3(BJ)": 54.3, "r²SCAN-D4": 50.5, "LC-ωPBE-D3(BJ)": 70.8, "ωB97M-V in C-PCM": 44.6}, {"member": "Si(OH)–Si under the dimer of a nine-atom cage cut from Si(100) and capped with H", "ωB97M-V": 34.0, "PBE0-D3(BJ)": 40.2, "r²SCAN-D4": 33.9, "LC-ωPBE-D3(BJ)": 41.1, "ωB97M-V in C-PCM": 31.9}, {"member": "SiF–Si under the dimer of a nine-atom cage cut from Si(100) and capped with H", "ωB97M-V": 38.2, "PBE0-D3(BJ)": 42.4, "r²SCAN-D4": 33.2, "LC-ωPBE-D3(BJ)": 43.6, "ωB97M-V in C-PCM": 41.8}], "agreement": {"margin": 4.0, "all methods": {"on_each_member's_sign": {"agree": 3, "disagree": 0}, "on_each_pair's_order": {"agree": 1, "disagree": 0, "too_close_to_tell": 2}}, "PBE0-D3(BJ) against ωB97M-V": {"on_each_member's_sign": {"agree": 3, "disagree": 0}, "on_each_pair's_order": {"agree": 2, "disagree": 0, "too_close_to_tell": 1}, "mean_difference": 5.13, "mean_absolute_difference_as_percent_of_the_mean_size": 12.7, "mean_absolute_difference_in_changes_between_members_as_percent_of_their_mean_size": 13.1}, "r²SCAN-D4 against ωB97M-V": {"on_each_member's_sign": {"agree": 3, "disagree": 0}, "on_each_pair's_order": {"agree": 2, "disagree": 0, "too_close_to_tell": 1}, "mean_difference": -1.3, "mean_absolute_difference_as_percent_of_the_mean_size": 5.2, "mean_absolute_difference_in_changes_between_members_as_percent_of_their_mean_size": 40.5}, "LC-ωPBE-D3(BJ) against ωB97M-V": {"on_each_member's_sign": {"agree": 3, "disagree": 0}, "on_each_pair's_order": {"agree": 2, "disagree": 0, "too_close_to_tell": 1}, "mean_difference": 11.3, "mean_absolute_difference_as_percent_of_the_mean_size": 28.0, "mean_absolute_difference_in_changes_between_members_as_percent_of_their_mean_size": 105.2}, "ωB97M-V in C-PCM against ωB97M-V": {"on_each_member's_sign": {"agree": 3, "disagree": 0}, "on_each_pair's_order": {"agree": 2, "disagree": 0, "too_close_to_tell": 1}, "mean_difference": -1.07, "mean_absolute_difference_as_percent_of_the_mean_size": 8.6, "mean_absolute_difference_in_changes_between_members_as_percent_of_their_mean_size": 54.2}}}]}